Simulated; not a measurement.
{"series": "incorporation of an adatom, as the face changes (dopant: Mg; its sublattice: cation sites; crystal: AlN; cover: none)", "what_changes": "the face", "about": "These values are gathered from the members' own records, and the series may have further members that aren't given here. A pair of members is compared in the methods that have both. The methods disagree on it if two put it in opposite orders, each by more than any stated margin, and it's otherwise too close to tell if one is within that margin. Signs are counted likewise. A percentage is null where the mean size is within the margin. Agreement between methods doesn't show that they're right.", "quantities": [{"quantity": "the incorporation energy, in eV", "methods_and_checks": ["Plane-wave PAW DFT on slabs in the DFT code, with no zero-point terms. A learned potential proposed the structures, r²SCAN+rVV10 converged them, and any other method is a single point on those. This sort of energy hasn't been checked against measurements. RPBE has no dispersion term, so can put a state that dispersion binds, as it does a large adsorbed molecule, far too high. The methods' agreement is therefore also counted without it."], "members": [{"member": "(10-10)", "r²SCAN+rVV10": 0.42, "HSE06-D3(BJ)": 0.43, "rev-vdW-DF2": 0.41, "RPBE": 0.41, "ωB97M-V": 0.3}, {"member": "(11-20)", "r²SCAN+rVV10": 0.6, "HSE06-D3(BJ)": 0.64, "rev-vdW-DF2": 0.57, "RPBE": 0.52, "ωB97M-V": 0.54}], "agreement": {"margin": 0.03, "all methods but RPBE": {"on_each_member's_sign": {"agree": 2, "disagree": 0}, "on_each_pair's_order": {"agree": 1, "disagree": 0}}, "all methods": {"on_each_member's_sign": {"agree": 2, "disagree": 0}, "on_each_pair's_order": {"agree": 1, "disagree": 0}}, "HSE06-D3(BJ) against r²SCAN+rVV10": {"on_each_member's_sign": {"agree": 2, "disagree": 0}, "on_each_pair's_order": {"agree": 1, "disagree": 0}, "mean_difference": 0.025, "mean_absolute_difference_as_percent_of_the_mean_size": 4.9, "mean_absolute_difference_in_changes_between_members_as_percent_of_their_mean_size": 16.7}, "rev-vdW-DF2 against r²SCAN+rVV10": {"on_each_member's_sign": {"agree": 2, "disagree": 0}, "on_each_pair's_order": {"agree": 1, "disagree": 0}, "mean_difference": -0.02, "mean_absolute_difference_as_percent_of_the_mean_size": 3.9, "mean_absolute_difference_in_changes_between_members_as_percent_of_their_mean_size": 11.1}, "ωB97M-V against r²SCAN+rVV10": {"on_each_member's_sign": {"agree": 2, "disagree": 0}, "on_each_pair's_order": {"agree": 1, "disagree": 0}, "mean_difference": -0.09, "mean_absolute_difference_as_percent_of_the_mean_size": 17.6, "mean_absolute_difference_in_changes_between_members_as_percent_of_their_mean_size": 33.3}, "RPBE against r²SCAN+rVV10": {"on_each_member's_sign": {"agree": 2, "disagree": 0}, "on_each_pair's_order": {"agree": 1, "disagree": 0}, "mean_difference": -0.045, "mean_absolute_difference_as_percent_of_the_mean_size": 8.8, "mean_absolute_difference_in_changes_between_members_as_percent_of_their_mean_size": 38.9}}}]}